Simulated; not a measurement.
{"subject": "Segregation of Ag to the (11-24)[1-100] symmetric tilt boundary of Ru (hcp)", "series": ["Guests at the (11-24)[1-100] symmetric tilt boundary of Ru (hcp), in which the guest changes", "Ag at the grain boundaries of Ru (hcp), in which the boundary changes", "Ag at the (11-24)[1-100] symmetric tilt boundary of hcp metals, in which the host changes"], "method": "Plane-wave PAW r²SCAN, at a cutoff of 450 eV, with no spin–orbit coupling, zero-point energy or entropy. The periodic cell has 120 sites and one guest for every 0.65 nm² of the boundary, 8.3 Å from its images. Its size is fixed, and its second boundary, whose atoms are held, is 12.9 Å away. The learned potential PET-MAD proposed forms at the boundary from 20 starts. r²SCAN relaxed 5 of those forms, mostly the likeliest to be lowest. The perfect crystal, in a cell of 96 sites, was searched likewise. The starts had the guest both on sites and in holes, and an atom that it replaces goes to the perfect crystal. A guest beside a vacancy wasn't tried, and a large one may lie lower there. Relaxations ran to 0.015 eV/Å, looser than the program's default, on 6 k-points with a Gaussian smearing of 0.25 eV. Each energy is a single point on 34 k-points, at a smearing of 0.15 eV, with a search for lower electronic states, extrapolated to no smearing. In those the program solves a few k-points and interpolates to the rest, which isn't its default, and the search's trials take a coarser mesh. The other cells' meshes are about as dense. The other methods are such single points on r²SCAN's lowest structures, scaled to their own volume of Ru: PBEsol (360 eV, lengths × 0.9954) and RPBE (360 eV, lengths × 1.0116). Neighbours are an element's atoms up to 1.25 times as far as its nearest. A segregation energy is a form's energy less that of the guest's lowest form in the perfect crystal, so a negative one means that the boundary binds it. Whether the guest would dissolve or precipitate isn't tested.", "known_errors": "In our tests on 14 cases in metals, twice the area moved the lowest segregation energy by 0.04 eV on average (6% of the mean size, and at most 0.20 eV), and the change in the work of separation by 0.05 eV on average (5% of the mean size, and at most 0.39 eV). Harder searches on other potentials found a form over 0.05 eV lower, in the bulk or at the boundary, in none of 40 random cases, and on the faces in 1 of 40.", "lab_check": "This sort missed its lab check, of segregation energies in metals. Differences between guests' enthalpies in one metal were off by 0.43 eV, or 139% of their measured size. The median of three of our higher-energy boundaries stood for a polycrystal. Ours is the lowest site's energy at 0 K, while a measurement is made hot, and averages over many sites.", "clean_boundary": {"method": "r²SCAN", "crystal": "hcp", "disorientation_deg": 76.47, "energy_J_m2": 1.985, "excess_volume_A": 0.33, "work_of_separation_J_m2": 5.03, "roomiest_hole_radius_A": 2.19, "roomiest_hole_radius_in_the_bulk_A": 1.89, "repeat_in_coincidence_cells": 1, "found_by": "A search of 1,062 trials on interatomic potentials, ranked by the learned PET-MAD, varied the grains' slide, the boundary's number of atoms and its repeat, at the crystal's composition. r²SCAN relaxed the lowest candidates, and this is the lowest of those that ended soundly, or the simplest that ties with it."}, "in_the_perfect_crystal": [{"form": "in place of Ru", "r²SCAN": {"site_without_the_guest": {"neighbours": "12 Ru at a mean 2.67 Å", "Voronoi_volume_A3": 13.5}, "guest_to_neighbours_A": {"Ru": [2.69, 2.69, 2.69, 2.7, 2.7, 2.7, 2.74, 2.74, 2.74, 2.74, 2.74, 2.74]}, "guest_Voronoi_volume_A3": 14.2, "largest_move_of_the_host_A": 0.06, "guest_Bader_charge_e": -0.12}}], "at_the_boundary": [{"form": "in place of Ru, on the plane (the roomiest site)", "such_places_per_nm2": 6.2, "r²SCAN": {"site_without_the_guest": {"neighbours": "12 Ru at a mean 2.77 Å", "Voronoi_volume_A3": 15.5}, "guest_to_neighbours_A": {"Ru": [2.78, 2.78, 2.8, 2.8, 2.81, 2.81, 2.82, 2.82, 2.83, 2.83, 2.85, 2.85]}, "guest_Voronoi_volume_A3": 16.3, "largest_move_of_the_host_A": 0.08, "guest_Bader_charge_e": -0.1, "segregation_energy_eV": -1.25}}, {"form": "in place of Ru, 1.8 Å from the plane", "such_places_per_nm2": 12.4, "r²SCAN": {"site_without_the_guest": {"neighbours": "11 Ru at a mean 2.68 Å", "Voronoi_volume_A3": 14.6}, "guest_to_neighbours_A": {"Ru": [2.67, 2.69, 2.7, 2.74, 2.75, 2.76, 2.78, 2.78, 2.84, 2.84, 2.86]}, "guest_Voronoi_volume_A3": 15.9, "largest_move_of_the_host_A": 0.17, "guest_Bader_charge_e": -0.08}}, {"form": "in place of Ru, 1.2 Å from the plane", "such_places_per_nm2": 12.4, "r²SCAN": {"site_without_the_guest": {"neighbours": "10 Ru at a mean 2.63 Å", "Voronoi_volume_A3": 14.0}, "guest_to_neighbours_A": {"Ru": [2.43, 2.6, 2.61, 2.66, 2.69, 2.69, 2.7, 2.82, 2.82, 2.87]}, "guest_Voronoi_volume_A3": 15.1, "largest_move_of_the_host_A": 0.11, "guest_Bader_charge_e": -0.15}}, {"form": "in place of Ru, 3.6 Å from the plane (the tightest site)", "such_places_per_nm2": 12.4, "r²SCAN": {"site_without_the_guest": {"neighbours": "12 Ru at a mean 2.67 Å", "Voronoi_volume_A3": 13.4}, "guest_to_neighbours_A": {"Ru": [2.59, 2.65, 2.65, 2.68, 2.7, 2.73, 2.73, 2.74, 2.75, 2.75, 2.82, 2.84]}, "guest_Voronoi_volume_A3": 14.2, "largest_move_of_the_host_A": 0.08, "guest_Bader_charge_e": -0.11}}, {"form": "in place of Ru, 2.6 Å from the plane", "such_places_per_nm2": 12.4, "r²SCAN": {"site_without_the_guest": {"neighbours": "12 Ru at a mean 2.68 Å", "Voronoi_volume_A3": 13.6}, "guest_to_neighbours_A": {"Ru": [2.6, 2.64, 2.69, 2.7, 2.71, 2.71, 2.72, 2.74, 2.74, 2.81, 2.81, 2.85]}, "guest_Voronoi_volume_A3": 14.3, "largest_move_of_the_host_A": 0.12, "guest_Bader_charge_e": -0.13}}], "lowest_form": {"segregation_energy_eV": {"r²SCAN": -1.25, "PBEsol": -1.2, "RPBE": -1.19}, "agreement": "The methods agree on the sign. In r²SCAN, PBEsol and RPBE the boundary binds the guest. They span 0.06 eV, or 5% of the largest."}, "cohesion": {"method": "The cell is parted at the weakest cut that was found for the clean boundary (others may be as weak) by 13 Å of vacuum, with a dipole correction, and relaxed. The change in the work of separation is the guest's energy on the faces less that in its lowest form at the boundary (Rice and Wang's measure), so a positive one strengthens it and a negative one embrittles it. This is ideal brittle parting, with no plasticity, and it matters only as far as the guest gathers there. r²SCAN relaxed 2 of the potential's forms on the faces. Some places that would also draw an added Ru atom out of the perfect crystal aren't counted for an added guest.", "lab_check": "This sort passed its lab check, of the sign of a guest's effect on cohesion in metals. Most of those measurements are loose, and the size of the change is unchecked.", "doubts": ["Some of these results are doubtful; see the notes after them."], "with_the_guest_in_its_lowest_form_on_or_just_under_either_face": {"form": "in place of Ru, 0.4 Å beyond the outermost plane of a face", "r²SCAN": {"site_without_the_guest": {"neighbours": "6 Ru at a mean 2.60 Å"}, "guest_off_that_site_A": 0.36, "guest_to_neighbours_A": {"Ru": [2.8, 2.8, 2.82, 2.83, 2.85, 2.89]}, "largest_move_of_the_host_A": 0.09, "guest_Bader_charge_e": -0.03, "change_in_work_function_eV": 0.0, "segregation_energy_eV": -2.65}, "change_in_work_of_separation_eV_per_guest": {"r²SCAN": -1.4, "PBEsol": -1.48, "RPBE": -1.5}, "at_this_coverage": {"r²SCAN": {"J_m2": -0.35, "percent_of_the_clean_work": -6.9}}, "agreement": "The methods agree on the sign. In r²SCAN, PBEsol and RPBE it lowers the work of separation of the boundary. They span 0.10 eV, or 7% of the largest."}, "with_the_guest_left_where_that_cut_finds_it": "the same form", "notes_on_the_results": {"doubts": ["In r²SCAN, on the faces, the cell without the guest is magnetic, which may be an artefact."]}}, "structure": {"about": "The lowest form at the boundary, relaxed in r²SCAN, in Å, from the guest outwards. The boundary is normal to z.", "cell": [[4.684, -6.886, 0.0], [4.684, 6.886, 0.0], [0.0, 0.0, 25.767]], "atoms": "Ag 0.00 0.00 0.00; Ru 0.00 -2.08 1.84; Ru 0.00 -2.08 -1.84; Ru -1.56 1.41 -1.86; Ru -1.56 1.41 1.86; Ru 0.78 0.31 2.69; Ru 0.78 0.31 -2.69; Ru 0.78 2.45 1.17; Ru 0.78 2.45 -1.17; Ru 2.36 -1.02 -1.16; Ru 2.37 -1.02 1.16; Ru -2.38 -1.05 1.16; Ru -2.38 -1.05 -1.17; Ru -1.55 3.39 0.00; Ru -1.54 -3.48 0.00; Ru 3.14 1.40 -1.79; Ru 3.14 1.40 1.78; Ru -1.52 -0.75 3.56; Ru -1.52 -0.75 -3.56; Ru -0.02 2.69 3.57; Ru -0.02 2.69 -3.57; Ru 0.80 -4.47 1.16; Ru 0.79 -4.47 -1.16; Ru -2.31 -3.15 2.63; Ru -2.31 -3.15 -2.63; Ru 2.37 -3.15 2.63; Ru 2.37 -3.15 -2.63; Ru -3.93 0.31 2.63; Ru -3.94 0.31 -2.63; Ru 0.79 -1.82 4.35; Ru 0.79 -1.82 -4.35; Ru 3.16 -0.76 -3.57; Ru 3.16 -0.76 3.57; Ru -0.03 4.86 -1.78; Ru -0.02 4.86 1.78; Ru -2.34 1.62 4.36; Ru -2.34 1.62 -4.35; Ru 2.35 1.62 -4.35; Ru 2.36 1.62 4.35; Ru 0.01 0.56 5.21; Ru 0.01 0.56 -5.21; Ru -0.03 -4.18 3.55; Ru -0.03 -4.19 -3.56; Ru -1.56 -2.88 5.20; Ru -1.56 -2.88 -5.20; Ru -2.34 -0.51 6.02; Ru -2.34 -0.51 -6.02; Ru 2.34 -0.51 -6.02; Ru 2.34 -0.51 6.02; Ru 0.79 5.07 4.34; Ru 0.79 5.07 -4.34; Ru 0.79 2.94 6.02; Ru -1.56 4.01 5.20; Ru 0.79 2.94 -6.02; Ru -1.56 4.00 -5.20; Ru -0.01 6.86 0.00; Ru 0.00 -1.55 6.88; Ru 0.00 -1.55 -6.88; Ru 0.79 -3.95 6.02; Ru 0.79 -3.95 -6.02; Ru -1.55 1.88 6.88; Ru -1.55 1.88 -6.88; Ru 0.78 0.82 7.70; Ru 0.78 0.82 -7.70; Ru 3.14 1.89 6.88; Ru 3.13 1.89 -6.88; Ru 0.01 -6.33 5.20; Ru 0.01 -6.33 -5.20; Ru -2.33 -2.63 7.70; Ru -2.33 -2.62 -7.70; Ru 2.35 -2.62 -7.70; Ru 2.36 -2.62 7.70; Ru -3.90 0.82 7.70; Ru -3.90 0.82 -7.70; Ru -1.55 -0.24 8.55; Ru -1.56 -0.24 -8.55; Ru 0.00 5.33 6.88; Ru 0.00 5.33 -6.88; Ru 3.13 -0.24 8.55; Ru 3.13 -0.24 -8.56; Ru 0.01 3.21 8.55; Ru 0.01 3.21 -8.56; Ru 0.01 -3.68 8.55; Ru 0.01 -3.68 -8.55; Ru 0.83 -1.30 9.33; Ru 0.82 -1.30 -9.33; Ru 2.31 2.14 9.33; Ru 2.31 2.14 -9.33; Ru -2.37 2.14 9.33; Ru -2.37 2.14 -9.33; Ru 0.04 1.08 10.27; Ru 0.04 1.08 -10.27; Ru -1.58 -2.36 10.27; Ru -1.59 -2.36 -10.27; Ru 0.83 5.58 9.33; Ru 0.83 5.59 -9.33; Ru -1.58 4.52 10.27; Ru -1.59 4.52 -10.27; Ru 2.33 -0.02 11.10; Ru 2.33 -0.02 -11.10; Ru -2.35 -0.02 11.10; Ru -2.35 -0.02 -11.10; Ru 0.81 3.42 11.10; Ru 0.81 3.42 -11.10; Ru 0.81 -3.47 11.10; Ru 0.81 -3.47 -11.10; Ru 0.00 -1.04 11.72; Ru 0.00 -1.04 -11.72; Ru 0.04 -5.81 10.27; Ru 0.04 -5.81 -10.27; Ru -1.55 2.40 11.72; Ru -1.55 2.40 -11.72; Ru -1.55 -4.49 11.72; Ru -1.55 -4.49 -11.72; Ru 0.79 1.41 12.88; Ru 0.00 5.84 11.72; Ru 0.00 5.84 -11.72; Ru 2.34 -2.03 12.88; Ru -2.34 -2.03 12.88; Ru 0.79 -5.48 12.88"}, "run_times": ["relaxations with the learned potential PET-MAD, which propose the guest's sites, 3 runs (96 to 120 atoms): 70 to 204 s each on 16 vCPUs (AMD EPYC, Intel Xeon).", "r²SCAN relaxation, 11 runs (96 to 120 atoms): 79 to 598 s each on 8 vCPUs (AMD EPYC, AMD EPYC 9755).", "r²SCAN single point, with a search for lower electronic states, in the DFT code, 2 runs (96 atoms): 659 to 938 s each on 8 vCPUs (AMD EPYC).", "PBEsol stresses of the perfect crystal, for its lattice, in the DFT code (2 atoms): 13 s on 16 vCPUs (AMD EPYC).", "PBEsol single point, with a search for lower electronic states, in the DFT code, 2 runs (96 atoms): 295 to 612 s each on 8 vCPUs (AMD EPYC).", "RPBE stresses of the perfect crystal, for its lattice, in the DFT code (2 atoms): 13 s on 16 vCPUs (AMD EPYC).", "RPBE single point, with a search for lower electronic states, in the DFT code, 2 runs (96 atoms): 255 to 512 s each on 8 vCPUs (AMD EPYC).", "r²SCAN single point, with a search for lower electronic states, in the DFT code, 2 runs (120 atoms): 40 to 103 s each on one H200.", "r²SCAN single point, with a search for lower electronic states, in the DFT code, 5 runs (120 atoms): 558 to 1,156 s each on 16 vCPUs (AMD EPYC, Intel Xeon, Intel Xeon 6975P-C).", "PBEsol single point, with a search for lower electronic states, in the DFT code, 2 runs (120 atoms): 270 to 527 s each on 16 vCPUs (AMD EPYC).", "RPBE single point, with a search for lower electronic states, in the DFT code, 2 runs (120 atoms): 363 to 407 s each on 16 vCPUs (AMD EPYC).", "r²SCAN relaxation, 3 runs (120 atoms): 705 to 1,080 s each on 16 vCPUs (AMD EPYC, AMD EPYC 9755).", "r²SCAN relaxation, 4 runs (120 atoms): 27 to 75 s each on one H100.", "r²SCAN single point, with a search for lower electronic states, in the DFT code, 4 runs (120 atoms): 119 to 183 s each on one H100.", "PBEsol single point, with a search for lower electronic states, in the DFT code (120 atoms): 33 s on one H100.", "PBEsol single point, with a search for lower electronic states, in the DFT code (120 atoms): 29 s on one H200.", "RPBE single point, with a search for lower electronic states, in the DFT code (120 atoms): 41 s on one H100.", "RPBE single point, with a search for lower electronic states, in the DFT code (120 atoms): 47 s on one H200."]}